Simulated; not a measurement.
{"formula": "Li4RaN2", "space_group": "I4_1/amd", "property": "band gap", "method": {"name": "HSE06, without phonons or spin–orbit coupling, but for the values that name the coupling", "program": "dft", "known_error": "In our tests on 150 semiconductors to which it gave 1 to 4 eV, HSE06 missed the measured gap by 0.3 eV on average, and was up to about 1 eV too narrow in ionic ones."}, "notes": ["HSE06's band edges were sought on its k-mesh, at points where the ground state's bands lie at or near their edges, and where its own levels pointed to a narrower gap. So a place that symmetry doesn't fix is usually taken from those bands, and is only rough.", "The change that spin–orbit coupling makes to the gap is from HSE06 made self-consistent with it.", "Coordinates of k are in the reciprocal axes of the conventional cell.", "The remaining notes are on the crystal's structure and ground state.", "Nearly all the compounds of Ra from which the hull is built are copies of like elements' compounds, so a missing competing phase is likelier than usual."], "structure": {"origin_choice": 2, "cell": {"a": 3.871, "c": 28.866}, "sites": [["Li", "8e", 0, 0.25, 0.2971], ["Li", "8e", 0, 0.25, 0.7705], ["Ra", "4a", 0, 0.75, 0.125], ["N", "8e", 0, 0.25, 0.052]], "relaxed_in": "r²SCAN", "starting_structure": "a guess, made by putting other elements into another crystal's structure, with its cell estimated from like compounds, by learned potentials and a fit to DFT's volumes"}, "values": {"band_gap_eV": 1.01, "gap_type": "indirect", "valence_top_at": "near k = (0.39, 0.39, 0)", "conduction_bottom_at": "Γ", "least_direct_gap_eV": 1.44, "least_direct_gap_at": "Γ", "band_gap_with_spin_orbit_eV": 1.01, "least_direct_gap_with_spin_orbit_eV": 1.39}, "ground_state": {"method": "r²SCAN", "program": "dft", "energy_above_hull_meV_per_atom": 16, "band_gap_eV": 0.55, "band_gap_with_spin_orbit_eV": 0.56, "magnetic_order": "none"}, "run_times": {"this_property": ["HSE06 single point with band energies, 2 runs (14 atoms): 11 s (25 k-points, bands at 2 k-points) and 19 s (81 k-points, bands at 5 k-points) on 16 vCPUs (Intel Xeon).", "HSE06+SOC single point with band energies (14 atoms, 25 k-points, bands at 2 k-points): 5.4 min on 32 vCPUs (Intel Xeon).", "Together these used 3.0 vCPU-hours."]}}